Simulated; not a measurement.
{"material": "P2₁/c As₂S₃(010) on P-6c2 BaTiSi₃O₉(0001)", "family": "junctions of semiconductors and insulators", "design": {"substrate": "BaTiSi3O9", "film": "As2S3", "fit": 1}, "method": "One abrupt interface between two stoichiometric slabs in vacuum, at 0 K, with the film strained to the substrate. Indices are on the axes of each space group's standard setting. Each crystal was relaxed beforehand in r²SCAN+rVV10 in VASP. The learned potential PET-MAD ranked its faces and endings, and with D3 chose the arrangement, and but for magnetic metals and some other magnets set the film's thinning and inner displacements and each slab's far face, which DFT holds as they are. r²SCAN+rVV10 in our DFT code (PAW, 480 eV, dipole correction) relaxed up to 6 Å on each side of the interface, and the same atoms of each slab alone, for up to three pairs of endings. The values are those of the pair with the highest work of separation less the cost of its two cuts, which is the potential's less what the bare slabs gain in DFT. That pair's bare substrate is then looked up in a table, made once beforehand, of the slabs that this library's calculations relaxed for the same cut of that face. The lowest in the same cell and on the same k-mesh is taken, unless one on another mesh, or in a smaller cell that tiles this one, is clearly lower. Any with more paired anions is passed over. The table's slab is run as it stands, in this cell and on this k-mesh, and here it's 0.56 J/m² lower than the search's own. So the work of separation, the substrate's bare levels and the dipole are that slab's. The bare film is the search's own, and may not be its lowest. The film is then joined to that slab again, as it is wherever under 0.5 J/m² of work is left. On that build the new cell ends 0.30 J/m² below the first, so it's reported, and its positions from the learned potential are that placing's. The single points of both bare slabs are then that build's too, as are the bulk runs that line the slabs up. HSE06's edges are from an earlier build, and keep the places that they have there against the middle of r²SCAN+rVV10's gap. Band edges are those of the unstrained bulk crystals in HSE06, plus any spin–orbit shift, lined up by the atoms' potentials in each slab's middle, and followed to the interface along any field there. The spin–orbit shifts of BaTiSi₃O₉ and As₂S₃ are from r²SCAN in VASP.", "check_against_measurements": {"summary": "The valence offsets were compared with published measurements on 103 pairs, whatever face was measured, and the conduction offsets on 40, many of them derived from measured gaps. They were 0.91 and 0.93 eV off (root mean square). Half of the valence offsets were within 0.38 eV, but 19 missed by over 1 eV, and the worst by 3.9 eV. Sorted afterwards, those with a face that is said to be made neutral by a partly filled plane, or with a warning of a field, did no better than predicting no change, and those with a gap of over 6 eV were about 1.2 eV off. The work and the dipole are unchecked. About a fifth of the library was added after this comparison: most of its magnets, ordered alloys and semimetals, every crystal of over 24 atoms, and those with Pr, Nd or a noble gas.", "properties": {"valence offset": {"bar": "missed, with a mean error in a change of 0.92 eV, against a bar of 0.35 and 1.76 for predicting no change", "least_change_taken_as_resolved": "0.95 eV"}, "conduction offset": {"bar": "missed, with a mean error in a change of 0.70 eV, against a bar of 0.35 and 1.42 for predicting no change", "least_change_taken_as_resolved": "0.95 eV"}}}, "warnings": ["Only those faces of BaTiSi₃O₉ that have small cells were tried, so it may have one of lower energy.", "Nothing tests how far the two crystals would react in time, or whether this interface could be grown. Other faces, endings or oxygen contents can give very different values."], "caution": "Some of these results are doubtful; see the notes after them.", "substrate": {"formula": "BaTiSi3O9", "space_group": "P-6c2", "lattice_lengths_A": [6.63, 6.63, 9.784], "face": "(0001)", "cells_in_the_ending": 2, "outer_planes_before_relaxing": "O₃, Si₆O₆ at 1.3 Å, O₆ at 2.7 Å", "on_the_relaxed_bare_face": "each element's outermost atom lies at a depth of 0.0 Å for O, 0.9 Å for Si, 2.7 Å for Ba and 3.8 Å for Ti", "hse06_gap_eV": 5.07, "r2scan_rvv10_gap_without_spin_orbit_coupling_eV": 3.71, "spin_orbit_coupling_included": true, "bare_ionisation_energy_eV": 9.0, "bare_electron_affinity_eV": 3.93}, "film": {"formula": "As2S3", "space_group": "P2_1/c", "lattice_lengths_A": [4.258, 9.609, 12.206], "face": "(010)", "cells_in_the_ending": 1, "outer_planes_before_relaxing": "S₂, As₂S at 0.9 Å, As₂S at 2.0 Å, S₂ at 2.7 Å", "on_the_relaxed_bare_face": "each element's outermost atom lies at a depth of 0.0 Å for S and 0.7 Å for As", "note": "The lattice lengths are the unstrained crystal's, and the bare levels the strained film's.", "hse06_gap_eV": 2.68, "r2scan_rvv10_gap_without_spin_orbit_coupling_eV": 2.08, "spin_orbit_coupling_included": true, "bare_ionisation_energy_eV": 6.3, "bare_electron_affinity_eV": 3.62}, "fit": "3 cells of As₂S₃(010) on 4 of BaTiSi₃O₉(0001), with [101] along [1-100], in 152.3 Å² and 344 atoms; the film is strained by +3.9% and +0.1% in the plane and −0.2% along its normal", "values": {"valence_offset_eV": 2.73, "conduction_offset_eV": 0.35, "work_of_separation_J_per_m2": 0.18, "shortest_distance_across_A": 3.0, "interface_dipole_eV": 0.03, "alignment": "staggered (type II), with the lower conduction edge in BaTiSi₃O₉ and the higher valence edge in As₂S₃"}, "standard_errors": {}, "definitions": {"valence_offset_eV": "The film's valence edge less the substrate's.", "conduction_offset_eV": "The film's conduction edge less the substrate's.", "work_of_separation_J_per_m2": "The energy to part the interface into two relaxed slabs, with the film still strained.", "shortest_distance_across_A": "The shortest distance between an atom of the substrate and one of the film.", "interface_dipole_eV": "How far joining raises the film's levels against the substrate's, from where a common vacuum level puts them."}, "search": ["the learned potential PET-MAD, with D3's dispersion, relaxed 64 placings of 2 pairs of endings, and has a work of separation of 0.49 J/m² for the first joined cell, against its own bare slabs", "BaTiSi₃O₉(0001) is made neutral by a partly filled outer plane, and ends, before relaxing and in 2 cells of its face, in O₃, Si₆O₆ at 1.3 Å, O₆ at 2.7 Å", "As₂S₃ ends, before relaxing and in one cell of its face, in S₂, As₂S at 0.9 Å, As₂S at 2.0 Å, S₂ at 2.7 Å"], "other_endings": ["with BaTiSi₃O₉ ending in O₃, Ba₂Ti₂ at 1.1 Å, O₆ at 2.2 Å, the search's own cells rank 0.07 J/m² behind in the same DFT, and that pair was taken no further"], "bonding": "shortest distance across 3.00 Å (S–O, the film's atom first); contacts within 1.17 times their covalent radii and 0.7 Å of both atoms' shortest: none", "structure": {"cell_A": [[0.0, 11.484, 0.0], [-13.261, 0.0, 0.0], [0.0, 0.0, 53.76]], "symbols": "O O O Ba Ti Ba Ti O O O O O O Si Si Si O O O Si Si Si O O O O O O O O O Ba Ti Ba Ti O O O O O O Si Si Si O O O Si Si Si O O O O O O O O O Ba Ti Ba Ti O O O O O O Si Si Si O O O Si Si Si O O O O O O O O O Ba Ti Ba Ti O O O O O O Si Si Si O O O Si Si Si O O O O O O O O O Ba Ti Ba Ti O O O O O O Si Si Si O O O Si Si Si O O O O O O O O O Ba Ti Ba Ti O O O O O O Si Si Si O O O Si Si Si O O O O O O O O O Ba Ti Ba Ti O O O O O O Si Si Si O O O Si Si Si O O O O O O O O O Ba Ti Ba Ti O O O O O O Si Si Si O O O Si Si Si O O O O O O S S As As S S As As S S S S As As S S As As S S S S As As S S As As S S S S As As S S As As S S S S As As S S As As S S S S As As S S As As S S S S As As S S As As S S S S As As S S As As S S S S As As S S As As S S S S As As S S As As S S S S As As S S As As S S S S As As S S As As S S", "substrate_atoms": 224, "positions_from_the_learned_potential_A": [[-3.34, 9.59, 7.3], [-0.12, 2.59, 7.39], [-1.06, 5.21, 7.58], [-6.61, 0.51, 8.56], [-3.33, 9.65, 8.94], [-3.13, 5.8, 8.59], [-6.91, 3.94, 8.5], [-2.47, 8.16, 9.69], [-5.07, 9.63, 9.65], [-2.46, 11.18, 9.61], [-5.9, 2.52, 9.85], [-1.83, 3.75, 9.65], [-5.68, 5.21, 9.55], [-5.02, 2.35, 11.15], [-2.81, 0.32, 11.08], [-2.15, 3.18, 11.11], [-4.36, 0.82, 11.09], [-1.8, 1.59, 11.23], [-3.76, 3.38, 11.3], [-1.65, 7.99, 11.09], [-6.06, 5.94, 10.93], [-5.48, 8.9, 11.05], [-1.0, 6.49, 10.96], [-5.13, 7.31, 11.0], [-0.46, 9.1, 11.16], [-4.88, 9.64, 12.34], [-2.46, 10.84, 12.31], [-2.58, 8.08, 12.39], [-1.53, 3.98, 12.35], [-5.75, 5.14, 12.29], [-5.89, 2.35, 12.51], [-6.63, 0.0, 13.49], [-3.32, 9.57, 13.49], [-3.32, 5.74, 13.49], [-6.63, 3.83, 13.49], [-1.71, 9.63, 14.59], [-4.17, 10.93, 14.59], [-4.06, 8.15, 14.59], [-5.03, 3.89, 14.59], [-0.86, 5.18, 14.59], [-0.75, 2.41, 14.59], [-1.63, 2.31, 15.93], [-3.81, 0.25, 15.93], [-4.51, 3.18, 15.93], [-2.27, 0.8, 15.93], [-4.81, 1.57, 15.93], [-2.87, 3.38, 15.93], [-4.94, 8.06, 15.93], [-0.5, 5.99, 15.93], [-1.19, 8.92, 15.93], [-5.58, 6.54, 15.93], [-1.49, 7.31, 15.93], [-6.19, 9.12, 15.93], [-4.06, 8.15, 17.28], [-1.71, 9.63, 17.28], [-4.17, 10.93, 17.28], [-0.75, 2.41, 17.28], [-5.03, 3.89, 17.28], [-0.86, 5.18, 17.28], [-6.63, 0.0, 18.38], [-3.32, 9.57, 18.38], [-3.32, 5.74, 18.38], [-6.63, 3.83, 18.38], [-2.57, 8.15, 19.48], [-4.92, 9.63, 19.48], [-2.46, 10.93, 19.48], [-5.88, 2.41, 19.48], [-1.6, 3.89, 19.48], [-5.77, 5.18, 19.48], [-5.0, 2.31, 20.83], [-2.82, 0.25, 20.83], [-2.12, 3.18, 20.83], [-4.36, 0.8, 20.83], [-1.82, 1.57, 20.83], [-3.76, 3.38, 20.83], [-1.69, 8.06, 20.83], [-6.13, 5.99, 20.83], [-5.44, 8.92, 20.83], [-1.05, 6.54, 20.83], [-5.14, 7.31, 20.83], [-0.44, 9.12, 20.83], [-4.94, 9.69, 22.12], [-2.47, 10.98, 22.19], [-2.6, 8.26, 22.14], [-1.66, 4.02, 22.11], [-5.74, 5.12, 22.08], [-5.82, 2.43, 22.21], [-7.3, 0.13, 24.28], [-3.51, 9.75, 23.28], [-3.17, 6.01, 23.24], [-6.41, 3.81, 23.2], [-2.02, 9.67, 24.51], [-4.4, 11.19, 24.29], [-4.42, 8.42, 24.4], [-6.16, 2.72, 24.71], [-0.84, 5.42, 24.41], [-1.27, 2.32, 24.05], [-2.0, 2.18, 25.5], [-4.01, 11.47, 25.84], [-5.0, 2.85, 25.88], [-2.5, 0.66, 25.92], [-4.99, 1.24, 26.4], [-3.39, 3.08, 25.53], [-4.94, 8.54, 25.93], [-0.08, 6.64, 25.12], [-0.81, 8.91, 25.19], [-4.75, 6.92, 26.41], [-1.03, 7.58, 26.16], [-6.56, 8.74, 26.21], [-13.13, 10.13, 25.74], [-4.28, 9.97, 26.56], [-5.48, 4.23, 26.7], [-9.97, 9.59, 7.3], [-6.75, 2.59, 7.39], [-7.69, 5.21, 7.58], [-13.24, 0.51, 8.56], [-9.96, 9.65, 8.94], [-9.76, 5.8, 8.59], [-0.28, 3.94, 8.5], [-9.1, 8.16, 9.69], [-11.7, 9.63, 9.65], [-9.09, 11.18, 9.61], [-12.53, 2.52, 9.85], [-8.46, 3.75, 9.65], [-12.31, 5.21, 9.55], [-11.65, 2.35, 11.15], [-9.44, 0.32, 11.08], [-8.79, 3.18, 11.11], [-10.99, 0.82, 11.09], [-8.43, 1.59, 11.23], [-10.39, 3.38, 11.3], [-8.28, 7.99, 11.09], [-12.69, 5.94, 10.93], [-12.11, 8.9, 11.05], [-7.63, 6.49, 10.96], [-11.76, 7.31, 11.0], [-7.09, 9.1, 11.16], [-11.51, 9.64, 12.34], [-9.09, 10.84, 12.31], [-9.21, 8.08, 12.39], [-8.16, 3.98, 12.35], [-12.38, 5.14, 12.29], [-12.52, 2.35, 12.51], [0.0, 0.0, 13.49], [-9.95, 9.57, 13.49], [-9.95, 5.74, 13.49], [0.0, 3.83, 13.49], [-8.34, 9.63, 14.59], [-10.8, 10.93, 14.59], [-10.69, 8.15, 14.59], [-11.66, 3.89, 14.59], [-7.49, 5.18, 14.59], [-7.38, 2.41, 14.59], [-8.26, 2.31, 15.93], [-10.44, 0.25, 15.93], [-11.14, 3.18, 15.93], [-8.9, 0.8, 15.93], [-11.44, 1.57, 15.93], [-9.5, 3.38, 15.93], [-11.57, 8.06, 15.93], [-7.13, 5.99, 15.93], [-7.82, 8.92, 15.93], [-12.21, 6.54, 15.93], [-8.12, 7.31, 15.93], [-12.82, 9.12, 15.93], [-10.69, 8.15, 17.28], [-8.34, 9.63, 17.28], [-10.8, 10.93, 17.28], [-7.38, 2.41, 17.28], [-11.66, 3.89, 17.28], [-7.49, 5.18, 17.28], [0.0, 0.0, 18.38], [-9.95, 9.57, 18.38], [-9.95, 5.74, 18.38], [0.0, 3.83, 18.38], [-9.2, 8.15, 19.48], [-11.55, 9.63, 19.48], [-9.09, 10.93, 19.48], [-12.51, 2.41, 19.48], [-8.23, 3.89, 19.48], [-12.41, 5.18, 19.48], [-11.63, 2.31, 20.83], [-9.45, 0.25, 20.83], [-8.76, 3.18, 20.83], [-10.99, 0.8, 20.83], [-8.45, 1.57, 20.83], [-10.39, 3.38, 20.83], [-8.32, 8.06, 20.83], [-12.76, 5.99, 20.83], [-12.07, 8.92, 20.83], [-7.68, 6.54, 20.83], [-11.77, 7.31, 20.83], [-7.08, 9.12, 20.83], [-11.51, 9.6, 22.17], [-9.15, 10.91, 22.21], [-9.28, 8.01, 22.09], [-8.16, 3.8, 22.27], [-12.44, 5.17, 22.18], [-12.51, 2.49, 22.17], [-13.25, 11.48, 23.18], [-9.93, 9.37, 23.27], [-10.09, 5.59, 23.09], [-0.16, 3.82, 23.27], [-8.23, 8.9, 24.35], [-10.75, 10.36, 24.64], [-10.59, 7.8, 24.22], [-12.21, 3.77, 24.69], [-5.2, 5.02, 24.37], [-9.15, 1.28, 25.54], [-10.59, 1.24, 26.16], [-11.52, 10.19, 26.06], [-12.47, 2.67, 25.85], [-10.98, 11.36, 27.03], [-11.96, 1.26, 25.11], [-11.23, 2.59, 26.92], [-10.69, 7.54, 25.81], [-5.62, 5.65, 25.8], [-7.78, 7.86, 25.52], [-11.85, 6.35, 25.8], [-7.08, 6.35, 25.37], [-13.25, 7.96, 24.09], [-9.15, 7.32, 26.29], [-11.23, 8.75, 26.72], [-0.73, 2.64, 26.46], [-4.05, 0.35, 46.46], [-4.05, 5.43, 46.39], [-5.58, 10.27, 45.82], [-5.59, 6.98, 45.73], [-6.52, 2.9, 45.46], [-4.32, 8.63, 44.79], [-7.79, 1.24, 44.49], [-7.79, 4.5, 44.44], [-6.25, 11.17, 43.88], [-6.26, 6.07, 43.77], [-6.1, 2.59, 41.67], [-6.09, 8.92, 41.52], [-4.57, 4.15, 40.96], [-4.55, 7.39, 40.85], [-8.03, 11.47, 40.69], [-5.83, 5.74, 39.88], [-6.76, 1.64, 39.71], [-6.77, 9.89, 39.6], [-8.31, 3.17, 39.05], [-8.32, 8.35, 38.89], [-4.0, 0.32, 36.88], [-4.0, 5.47, 36.73], [-5.54, 10.25, 36.18], [-5.54, 7.0, 36.07], [-6.48, 2.91, 35.89], [-4.28, 8.66, 35.09], [-7.76, 1.26, 34.92], [-7.74, 4.51, 34.81], [-6.2, 11.22, 34.27], [-6.2, 6.05, 34.1], [-6.02, 2.58, 32.02], [-6.04, 8.95, 31.9], [-4.52, 4.16, 31.34], [-4.51, 7.4, 31.28], [-7.99, 0.01, 31.02], [-5.77, 5.76, 30.3], [-6.72, 1.66, 30.07], [-6.73, 9.87, 29.97], [-8.23, 3.23, 29.41], [-8.25, 8.3, 29.31], [-8.47, 0.35, 46.46], [-8.47, 5.43, 46.39], [-10.0, 10.27, 45.82], [-10.01, 6.98, 45.73], [-10.94, 2.9, 45.46], [-8.74, 8.63, 44.79], [-12.21, 1.24, 44.49], [-12.21, 4.5, 44.44], [-10.67, 11.17, 43.88], [-10.68, 6.07, 43.77], [-10.52, 2.59, 41.67], [-10.51, 8.92, 41.52], [-8.99, 4.15, 40.96], [-8.97, 7.39, 40.85], [-12.45, 11.47, 40.69], [-10.25, 5.74, 39.88], [-11.19, 1.64, 39.71], [-11.19, 9.89, 39.6], [-12.73, 3.17, 39.05], [-12.74, 8.35, 38.89], [-8.42, 0.32, 36.88], [-8.42, 5.47, 36.73], [-9.96, 10.25, 36.18], [-9.96, 7.0, 36.07], [-10.9, 2.91, 35.89], [-8.7, 8.66, 35.09], [-12.18, 1.26, 34.92], [-12.16, 4.51, 34.81], [-10.62, 11.22, 34.27], [-10.62, 6.05, 34.1], [-10.45, 2.58, 32.02], [-10.46, 8.95, 31.9], [-8.94, 4.16, 31.34], [-8.93, 7.4, 31.28], [-12.41, 0.01, 31.02], [-10.2, 5.76, 30.3], [-11.14, 1.66, 30.07], [-11.15, 9.87, 29.97], [-12.65, 3.23, 29.4], [-12.67, 8.3, 29.31], [-12.89, 0.35, 46.46], [-12.89, 5.43, 46.39], [-1.16, 10.27, 45.82], [-1.17, 6.98, 45.73], [-2.1, 2.9, 45.46], [-13.16, 8.63, 44.79], [-3.37, 1.24, 44.49], [-3.37, 4.5, 44.44], [-1.83, 11.17, 43.88], [-1.84, 6.07, 43.77], [-1.68, 2.59, 41.67], [-1.67, 8.92, 41.52], [-0.15, 4.15, 40.96], [-0.13, 7.39, 40.85], [-3.61, 11.47, 40.69], [-1.41, 5.74, 39.88], [-2.34, 1.64, 39.71], [-2.35, 9.89, 39.6], [-3.89, 3.17, 39.05], [-3.9, 8.35, 38.89], [-12.84, 0.32, 36.88], [-12.84, 5.47, 36.73], [-1.12, 10.25, 36.18], [-1.12, 7.0, 36.07], [-2.06, 2.91, 35.89], [-13.12, 8.66, 35.09], [-3.34, 1.26, 34.92], [-3.32, 4.51, 34.81], [-1.78, 11.22, 34.27], [-1.78, 6.05, 34.1], [-1.6, 2.58, 32.02], [-1.62, 8.95, 31.9], [-0.1, 4.16, 31.34], [-0.09, 7.4, 31.28], [-3.57, 0.01, 31.02], [-1.36, 5.76, 30.3], [-2.3, 1.66, 30.06], [-2.31, 9.87, 29.96], [-3.81, 3.23, 29.4], [-3.83, 8.3, 29.31]], "relaxed_positions_A": [[-3.34, 9.59, 7.3], [-0.12, 2.59, 7.39], [-1.06, 5.21, 7.58], [-6.61, 0.51, 8.56], [-3.33, 9.65, 8.94], [-3.13, 5.8, 8.59], [-6.91, 3.94, 8.5], [-2.47, 8.16, 9.69], [-5.07, 9.63, 9.65], [-2.46, 11.18, 9.61], [-5.9, 2.52, 9.85], [-1.83, 3.75, 9.65], [-5.68, 5.21, 9.55], [-5.02, 2.35, 11.15], [-2.81, 0.32, 11.08], [-2.15, 3.18, 11.11], [-4.36, 0.82, 11.09], [-1.8, 1.59, 11.23], [-3.76, 3.38, 11.3], [-1.65, 7.99, 11.09], [-6.06, 5.94, 10.93], [-5.48, 8.9, 11.05], [-1.0, 6.49, 10.96], [-5.13, 7.31, 11.0], [-0.46, 9.1, 11.16], [-4.88, 9.64, 12.34], [-2.46, 10.84, 12.31], [-2.58, 8.08, 12.39], [-1.53, 3.98, 12.35], [-5.75, 5.14, 12.29], [-5.89, 2.35, 12.51], [-6.63, 0.0, 13.49], [-3.32, 9.57, 13.49], [-3.32, 5.74, 13.49], [-6.63, 3.83, 13.49], [-1.71, 9.63, 14.59], [-4.17, 10.93, 14.59], [-4.06, 8.15, 14.59], [-5.03, 3.89, 14.59], [-0.86, 5.18, 14.59], [-0.75, 2.41, 14.59], [-1.63, 2.31, 15.93], [-3.81, 0.25, 15.93], [-4.51, 3.18, 15.93], [-2.27, 0.8, 15.93], [-4.81, 1.57, 15.93], [-2.87, 3.38, 15.93], [-4.94, 8.06, 15.93], [-0.5, 5.99, 15.93], [-1.19, 8.92, 15.93], [-5.58, 6.54, 15.93], [-1.49, 7.31, 15.93], [-6.19, 9.12, 15.93], [-4.06, 8.15, 17.28], [-1.71, 9.63, 17.28], [-4.17, 10.93, 17.28], [-0.75, 2.41, 17.28], [-5.03, 3.89, 17.28], [-0.86, 5.18, 17.28], [-6.63, 0.0, 18.38], [-3.32, 9.57, 18.38], [-3.32, 5.74, 18.38], [-6.63, 3.83, 18.38], [-2.57, 8.15, 19.48], [-4.92, 9.63, 19.48], [-2.46, 10.93, 19.48], [-5.88, 2.41, 19.48], [-1.6, 3.89, 19.48], [-5.77, 5.18, 19.48], [-5.0, 2.31, 20.83], [-2.82, 0.25, 20.83], [-2.12, 3.18, 20.83], [-4.36, 0.8, 20.83], [-1.82, 1.57, 20.83], [-3.76, 3.38, 20.83], [-1.69, 8.06, 20.83], [-6.13, 5.99, 20.83], [-5.44, 8.92, 20.83], [-1.05, 6.54, 20.83], [-5.14, 7.31, 20.83], [-0.44, 9.12, 20.83], [-4.94, 9.69, 22.12], [-2.48, 10.98, 22.19], [-2.6, 8.26, 22.14], [-1.66, 4.02, 22.11], [-5.75, 5.12, 22.09], [-5.82, 2.43, 22.21], [-7.28, 0.11, 24.28], [-3.51, 9.75, 23.28], [-3.18, 6.02, 23.24], [-6.41, 3.81, 23.2], [-2.02, 9.67, 24.51], [-4.4, 11.19, 24.29], [-4.42, 8.42, 24.41], [-6.17, 2.71, 24.71], [-0.85, 5.4, 24.42], [-1.27, 2.32, 24.06], [-2.01, 2.17, 25.5], [-4.01, 11.46, 25.84], [-5.01, 2.84, 25.89], [-2.51, 0.66, 25.93], [-5.0, 1.23, 26.41], [-3.4, 3.07, 25.54], [-4.94, 8.53, 25.94], [-0.1, 6.63, 25.13], [-0.82, 8.9, 25.19], [-4.75, 6.9, 26.39], [-1.04, 7.57, 26.16], [-6.56, 8.73, 26.22], [-13.13, 10.12, 25.74], [-4.28, 9.97, 26.56], [-5.51, 4.22, 26.7], [-9.97, 9.59, 7.3], [-6.75, 2.59, 7.39], [-7.69, 5.21, 7.58], [-13.24, 0.51, 8.56], [-9.96, 9.65, 8.94], [-9.76, 5.8, 8.59], [-0.28, 3.94, 8.5], [-9.1, 8.16, 9.69], [-11.7, 9.63, 9.65], [-9.09, 11.18, 9.61], [-12.53, 2.52, 9.85], [-8.46, 3.75, 9.65], [-12.31, 5.21, 9.55], [-11.65, 2.35, 11.15], [-9.44, 0.32, 11.08], [-8.79, 3.18, 11.11], [-10.99, 0.82, 11.09], [-8.43, 1.59, 11.23], [-10.39, 3.38, 11.3], [-8.28, 7.99, 11.09], [-12.69, 5.94, 10.93], [-12.11, 8.9, 11.05], [-7.63, 6.49, 10.96], [-11.76, 7.31, 11.0], [-7.09, 9.1, 11.16], [-11.51, 9.64, 12.34], [-9.09, 10.84, 12.31], [-9.21, 8.08, 12.39], [-8.16, 3.98, 12.35], [-12.38, 5.14, 12.29], [-12.52, 2.35, 12.51], [0.0, 0.0, 13.49], [-9.95, 9.57, 13.49], [-9.95, 5.74, 13.49], [0.0, 3.83, 13.49], [-8.34, 9.63, 14.59], [-10.8, 10.93, 14.59], [-10.69, 8.15, 14.59], [-11.66, 3.89, 14.59], [-7.49, 5.18, 14.59], [-7.38, 2.41, 14.59], [-8.26, 2.31, 15.93], [-10.44, 0.25, 15.93], [-11.14, 3.18, 15.93], [-8.9, 0.8, 15.93], [-11.44, 1.57, 15.93], [-9.5, 3.38, 15.93], [-11.57, 8.06, 15.93], [-7.13, 5.99, 15.93], [-7.82, 8.92, 15.93], [-12.21, 6.54, 15.93], [-8.12, 7.31, 15.93], [-12.82, 9.12, 15.93], [-10.69, 8.15, 17.28], [-8.34, 9.63, 17.28], [-10.8, 10.93, 17.28], [-7.38, 2.41, 17.28], [-11.66, 3.89, 17.28], [-7.49, 5.18, 17.28], [0.0, 0.0, 18.38], [-9.95, 9.57, 18.38], [-9.95, 5.74, 18.38], [0.0, 3.83, 18.38], [-9.2, 8.15, 19.48], [-11.55, 9.63, 19.48], [-9.09, 10.93, 19.48], [-12.51, 2.41, 19.48], [-8.23, 3.89, 19.48], [-12.41, 5.18, 19.48], [-11.63, 2.31, 20.83], [-9.45, 0.25, 20.83], [-8.76, 3.18, 20.83], [-10.99, 0.8, 20.83], [-8.45, 1.57, 20.83], [-10.39, 3.38, 20.83], [-8.32, 8.06, 20.83], [-12.76, 5.99, 20.83], [-12.07, 8.92, 20.83], [-7.68, 6.54, 20.83], [-11.77, 7.31, 20.83], [-7.08, 9.12, 20.83], [-11.51, 9.6, 22.17], [-9.14, 10.9, 22.21], [-9.28, 8.01, 22.09], [-8.16, 3.79, 22.27], [-12.45, 5.17, 22.18], [-12.52, 2.49, 22.17], [-13.26, 11.48, 23.17], [-9.93, 9.36, 23.27], [-10.09, 5.57, 23.11], [-0.17, 3.82, 23.26], [-8.23, 8.9, 24.36], [-10.75, 10.37, 24.63], [-10.6, 7.81, 24.21], [-12.2, 3.77, 24.68], [-5.19, 5.0, 24.37], [-9.13, 1.26, 25.57], [-10.58, 1.22, 26.16], [-11.52, 10.19, 26.05], [-12.46, 2.66, 25.84], [-11.0, 11.36, 27.03], [-11.95, 1.26, 25.1], [-11.22, 2.58, 26.91], [-10.69, 7.52, 25.8], [-5.63, 5.63, 25.8], [-7.78, 7.84, 25.52], [-11.86, 6.34, 25.8], [-7.07, 6.34, 25.35], [-13.27, 7.94, 24.09], [-9.15, 7.27, 26.26], [-11.19, 8.75, 26.71], [-0.73, 2.62, 26.46], [-3.98, 0.39, 46.42], [-3.99, 5.47, 46.35], [-5.51, 10.31, 45.78], [-5.52, 7.02, 45.7], [-6.45, 2.93, 45.42], [-4.25, 8.67, 44.75], [-7.73, 1.28, 44.45], [-7.72, 4.54, 44.4], [-6.18, 11.21, 43.84], [-6.19, 6.11, 43.73], [-6.04, 2.63, 41.63], [-6.03, 8.96, 41.48], [-4.51, 4.18, 40.92], [-4.49, 7.42, 40.81], [-7.96, 11.51, 40.66], [-5.76, 5.77, 39.84], [-6.7, 1.68, 39.67], [-6.7, 9.92, 39.56], [-8.24, 3.2, 39.01], [-8.26, 8.39, 38.85], [-3.94, 0.36, 36.85], [-3.93, 5.51, 36.69], [-5.47, 10.28, 36.14], [-5.48, 7.04, 36.03], [-6.41, 2.95, 35.85], [-4.21, 8.69, 35.05], [-7.69, 1.3, 34.88], [-7.67, 4.54, 34.77], [-6.14, 11.26, 34.23], [-6.13, 6.09, 34.06], [-6.01, 2.57, 31.94], [-6.03, 8.95, 31.87], [-4.51, 4.16, 31.26], [-4.51, 7.38, 31.25], [-7.97, 0.01, 30.96], [-5.77, 5.75, 30.24], [-6.73, 1.66, 29.98], [-6.71, 9.86, 29.92], [-8.25, 3.22, 29.33], [-8.24, 8.31, 29.28], [-8.4, 0.39, 46.42], [-8.41, 5.47, 46.35], [-9.93, 10.31, 45.78], [-9.94, 7.02, 45.7], [-10.87, 2.93, 45.42], [-8.67, 8.67, 44.75], [-12.15, 1.28, 44.45], [-12.14, 4.54, 44.4], [-10.6, 11.21, 43.84], [-10.61, 6.11, 43.73], [-10.46, 2.63, 41.63], [-10.45, 8.96, 41.48], [-8.93, 4.18, 40.92], [-8.91, 7.42, 40.81], [-12.38, 11.51, 40.66], [-10.18, 5.77, 39.84], [-11.12, 1.68, 39.67], [-11.12, 9.92, 39.56], [-12.67, 3.2, 39.01], [-12.68, 8.39, 38.85], [-8.36, 0.36, 36.85], [-8.36, 5.51, 36.69], [-9.89, 10.28, 36.14], [-9.9, 7.04, 36.03], [-10.83, 2.95, 35.85], [-8.63, 8.69, 35.05], [-12.11, 1.3, 34.88], [-12.09, 4.54, 34.77], [-10.56, 11.26, 34.23], [-10.55, 6.09, 34.06], [-10.42, 2.58, 32.0], [-10.45, 8.94, 31.9], [-8.93, 4.16, 31.28], [-8.92, 7.4, 31.25], [-12.4, 0.01, 31.0], [-10.2, 5.76, 30.26], [-11.14, 1.67, 30.05], [-11.14, 9.86, 29.97], [-12.66, 3.26, 29.45], [-12.68, 8.28, 29.33], [-12.82, 0.39, 46.42], [-12.83, 5.47, 46.35], [-1.09, 10.31, 45.78], [-1.1, 7.02, 45.7], [-2.03, 2.93, 45.42], [-13.09, 8.67, 44.75], [-3.31, 1.28, 44.45], [-3.3, 4.54, 44.4], [-1.76, 11.21, 43.84], [-1.77, 6.11, 43.73], [-1.62, 2.63, 41.63], [-1.61, 8.96, 41.48], [-0.09, 4.18, 40.92], [-0.07, 7.42, 40.81], [-3.54, 11.51, 40.66], [-1.34, 5.77, 39.84], [-2.28, 1.68, 39.67], [-2.28, 9.92, 39.56], [-3.82, 3.2, 39.01], [-3.84, 8.39, 38.85], [-12.78, 0.36, 36.85], [-12.78, 5.51, 36.69], [-1.05, 10.28, 36.14], [-1.05, 7.04, 36.03], [-1.99, 2.95, 35.85], [-13.05, 8.69, 35.05], [-3.27, 1.3, 34.88], [-3.25, 4.54, 34.77], [-1.72, 11.26, 34.23], [-1.71, 6.09, 34.06], [-1.64, 2.56, 32.02], [-1.65, 8.96, 31.88], [-0.12, 4.16, 31.38], [-0.11, 7.41, 31.3], [-3.58, 0.01, 30.96], [-1.35, 5.75, 30.3], [-2.27, 1.65, 30.04], [-2.31, 9.86, 29.93], [-3.76, 3.21, 29.34], [-3.81, 8.27, 29.29]], "largest_force_eV_per_A": 0.03}, "notes_on_the_results": {"warnings": ["BaTiSi₃O₉'s bare levels, and so the dipole, are those of its partly filled plane, and may be far from a real surface's. So may the line-up, where the crystals hardly bond.", "The joined cell has rearranged, moving an atom of O in BaTiSi₃O₉ by 3.0 Å, and another search could end elsewhere.", "Alone, the slab of BaTiSi₃O₉ has rearranged, moving an atom of O by 3.0 Å, much as in the joined cell. Its bare levels are that slab's, and the work is measured against it.", "The comparison with measurements had each search's own bare slabs and joined cell, so it doesn't test a work that is found this way."]}, "run_times": ["structure search with the learned potential PET-MAD and D3 (344 atoms): 2,471 s on 16 vCPUs (AMD EPYC).", "r²SCAN+rVV10 potentials and edges of a bulk crystal in our DFT code, 2 runs (20 to 28 atoms): 8 s each on 16 vCPUs (AMD EPYC).", "HSE06 band edges of a bulk crystal in our DFT code (28 atoms): 24 s on 60 vCPUs (Intel Xeon).", "HSE06 band edges of a bulk crystal in our DFT code (20 atoms): 20 s on 16 vCPUs (AMD EPYC).", "r²SCAN+rVV10 relaxation of a slab in our DFT code, 5 runs (120 to 344 atoms): 168 to 1,868 s each on 16 vCPUs (AMD EPYC, Intel Xeon).", "r²SCAN+rVV10 single point of a slab in our DFT code, 5 runs (120 to 344 atoms): 52 to 453 s each on 16 vCPUs (AMD EPYC, Intel Xeon).", "r²SCAN+rVV10 single point of the table's slab in our DFT code (224 atoms): 208 s on 16 vCPUs (Intel Xeon).", "r²SCAN+rVV10 single point of a slab in our DFT code, 2 runs (344 atoms): 145 to 714 s each on 32 vCPUs (AMD EPYC, Intel Xeon).", "r²SCAN+rVV10 single point of a slab in our DFT code (224 atoms): 183 s on 16 vCPUs (Intel Xeon).", "r²SCAN+rVV10 single point of a slab in our DFT code (120 atoms): 90 s on 8 vCPUs (AMD EPYC).", "potentials and band edges of a bulk crystal in our DFT code, in r²SCAN+rVV10, 2 runs (20 to 28 atoms): 6 to 17 s each on 16 vCPUs (AMD EPYC, Intel Xeon).", "search of a film's placings with the learned potential PET-MAD and D3 (344 atoms): 252 s on 16 vCPUs (AMD EPYC).", "r²SCAN+rVV10 relaxation of a slab in our DFT code (344 atoms): 366 s on 32 vCPUs (AMD EPYC).", "HSE06 band edges of BaTiSi₃O₉, at listed points and over the zone, in our DFT code (28 atoms): 31 s on 16 vCPUs (AMD EPYC).", "HSE06 band edges of As₂S₃, at listed points and over the zone, in our DFT code (20 atoms): 34 s on 16 vCPUs (AMD EPYC)."]}